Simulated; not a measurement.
{"formula": "BaN", "space_group": "C2/m", "property": "Bader charges", "method": {"name": "r²SCAN+rVV10, with Bader's analysis of the density", "program": "our DFT code", "known_error": "In our tests on over 100 crystals, our DFT code's and VASP's mean charges of an element differed by 0.01 e in the median, and by about 0.3 e at most, in perchlorates, where our DFT code's match a calculation with all the electrons."}, "notes": ["Sites are numbered by element in the order of the structure's list, and are given only where an element's atoms differ by 0.05 e or more.", "A Bader charge is not an oxidation state: in a salt it's usually smaller, and in an alloy it also counts how the atoms share the space.", "Our own script averages the atoms' charges, and gives any maximum of the density on a bond between two like atoms of a non-metal or metalloid to those atoms.", "The remaining notes are on the crystal's structure and ground state.", "r²SCAN+rVV10 can choose the wrong magnetic order, or give one to a crystal that really has none."], "caution": "The crystal's structure or ground state is in some doubt; see the notes after the results.", "values": {"mean_charges_e": {"Ba": 1.24, "N": -1.24}, "charges_of_unlike_sites_e": {"Ba1": 1.29, "Ba2": 1.19, "N1": -1.78, "N2": -0.7}, "mean_basin_volumes_Å3": {"Ba": 29.7, "N": 18.2}}, "structure": {"cell": {"a": 14.244, "b": 3.953, "c": 6.813, "beta": 91.01}, "sites": [["Ba", "4i", 0.1443, 0, 0.4104], ["Ba", "4i", 0.3577, 0, 0.0912], ["N", "4i", 0.238, 0, 0.7521], ["N", "4i", 0.4846, 0, 0.4151]], "relaxed_in": "r²SCAN+rVV10", "starting_structure": "a guess, made by putting other elements into another crystal's structure, and relaxing or resizing it with learned potentials"}, "ground_state": {"method": "r²SCAN+rVV10", "program": "our DFT code", "energy_above_hull_meV_per_atom": 22, "magnetic_order": "antiferromagnetic"}, "notes_on_the_results": {"notes": ["The remaining notes are on the crystal's structure and ground state.", "Only estimates put some other structures of this formula higher, so one may still be lower. They rest partly on a stored DFT result in VASP's r²SCAN, shifted by a fit to the scale of our DFT code's r²SCAN+rVV10, and partly on a structure that a learned potential relaxed, and DFT didn't.", "Where a spin is spread over several atoms, as here, the gap in r²SCAN+rVV10 was typically about half of HSE06's in our tests."]}, "run_times": {"this_property": ["Our DFT code, r²SCAN+rVV10 single point with Bader charges (16 atoms, 96 k-points, spin-polarised): 40 s on 16 vCPUs (AMD EPYC)."]}}